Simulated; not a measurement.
{"series": "Adsorption of compounds of Al on Pt(111), with a quarter layer of O in fcc hollows (2×2)", "what_changes": "the ligands", "about": "These values are gathered from the members' own records, and the series may have further members that aren't given here. A pair of members is compared in the methods that have both. The methods disagree on it if two put it in opposite orders, each by more than any stated margin, and it's otherwise too close to tell if one is within that margin. Signs are counted likewise. A percentage is null where the mean size is within the margin. Agreement between methods doesn't show that they're right.", "quantities": [{"quantity": "adsorption energy, in eV", "methods_and_checks": ["Plane-wave PAW DFT, with one adsorbate in a periodic slab's cell. A learned potential proposed the poses, r²SCAN+rVV10 relaxed the best, and the other functionals took its lowest structure, which they relaxed again on metals and left as it was elsewhere, so another form may be lower in them. Each value is for the lowest structure found in which the adsorbate stays whole, counted from the clean slab and the free adsorbate, and is negative for binding. A member that reacted in every start, or in effect in its lowest structure, is missing. Reactions weren't searched for and no barrier was calculated, so a member with no remark on a lower product may be only metastable too. Members can also differ in their cell, as each one's coverage shows, and unlike surfaces in their slab's thickness and in how fully they're ended."], "members": [{"member": "AlCl3", "note": "0.9 per nm²; Al bonded to the surface's O at 1.80 Å; counted from the monomer, though its vapour can be largely dimers; its class is unchecked against measurements", "r²SCAN+rVV10": -2.09, "rev-vdW-DF2": -1.77, "vdW-DF2": -1.56}, {"member": "AlMe2Cl", "note": "0.9 per nm²; Al bonded to the surface's O at 1.85 Å; counted from the monomer, though its vapour can be largely dimers; the search also met a lower product of a reaction, at -3.55 eV in r²SCAN+rVV10; its class is unchecked against measurements", "r²SCAN+rVV10": -1.94, "rev-vdW-DF2": -1.66, "vdW-DF2": -1.39}, {"member": "AlMe3", "note": "0.9 per nm²; Al partly bonded to the surface's Pt at 3.14 Å; counted from the monomer, though its vapour can be largely dimers; the search also met a lower product of a reaction, at -4.02 eV in r²SCAN+rVV10; its class is unchecked against measurements", "r²SCAN+rVV10": -0.96, "rev-vdW-DF2": -0.73, "vdW-DF2": -0.57}], "agreement": {"margin": 0.05, "all methods": {"on_each_member's_sign": {"agree": 3, "disagree": 0}, "on_each_pair's_order": {"agree": 3, "disagree": 0}}, "rev-vdW-DF2 against r²SCAN+rVV10": {"on_each_member's_sign": {"agree": 3, "disagree": 0}, "on_each_pair's_order": {"agree": 3, "disagree": 0}, "mean_difference": 0.277, "mean_absolute_difference_as_percent_of_the_mean_size": 16.6, "mean_absolute_difference_in_changes_between_members_as_percent_of_their_mean_size": 8.0}, "vdW-DF2 against r²SCAN+rVV10": {"on_each_member's_sign": {"agree": 3, "disagree": 0}, "on_each_pair's_order": {"agree": 3, "disagree": 0}, "mean_difference": 0.49, "mean_absolute_difference_as_percent_of_the_mean_size": 29.5, "mean_absolute_difference_in_changes_between_members_as_percent_of_their_mean_size": 14.2}}}]}